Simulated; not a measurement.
{"series": "Adsorption of Hf(OMe)4 on TiN(111)", "what_changes": "how the surface is ended", "about": "These values are gathered from the members' own records, and the series may have further members that aren't given here. A pair of members is compared in the methods that have both. The methods disagree on it if two put it in opposite orders, each by more than any stated margin, and it's otherwise too close to tell if one is within that margin. Signs are counted likewise. A percentage is null where the mean size is within the margin. Agreement between methods doesn't show that they're right.", "quantities": [{"quantity": "adsorption energy, in eV", "methods_and_checks": ["Plane-wave PAW DFT, with one adsorbate in a periodic slab's cell. A learned potential proposed the poses, r²SCAN+rVV10 relaxed the best, and the other functionals took its lowest structure, which they relaxed again on metals and left as it was elsewhere, so another form may be lower in them. Each value is for the lowest structure found in which the adsorbate stays whole, counted from the clean slab and the free adsorbate, and is negative for binding. A member that reacted in every start, or in effect in its lowest structure, is missing. Reactions weren't searched for and no barrier was calculated, so a member with no remark on a lower product may be only metastable too. Members can also differ in their cell, as each one's coverage shows, and unlike surfaces in their slab's thickness and in how fully they're ended."], "members": [{"member": "TiN(111), with a full layer of NH in the places of the next N", "note": "1.1 per nm²; Hf bonded to the surface's N at 2.38 Å, hydrogen-bonded; counted from the monomer, though its vapour can be largely dimers; its class is unchecked against measurements", "r²SCAN+rVV10": -1.13, "rev-vdW-DF2": -0.83, "vdW-DF2": -0.35}, {"member": "TiN(111), with a full layer of O in the places of the next N", "note": "1.1 per nm²; O bonded to the surface's Ti at 1.87 Å, with 3 Ti–N bonds of the slab opened; counted from the monomer, though its vapour can be largely dimers; the search also met a lower product of a reaction, at -2.52 eV in r²SCAN+rVV10; its class is unchecked against measurements; its own record has a doubt", "r²SCAN+rVV10": -1.6}, {"member": "TiN(111), with a full layer of O in the places of the next N, and H on one O in three", "note": "1.1 per nm²; Hf bonded to the surface's O at 2.16 Å, hydrogen-bonded; counted from the monomer, though its vapour can be largely dimers; its class is unchecked against measurements", "r²SCAN+rVV10": -2.3, "rev-vdW-DF2": -2.05, "vdW-DF2": -1.72}], "agreement": {"margin": 0.05, "all methods": {"on_each_member's_sign": {"agree": 2, "disagree": 0}, "on_each_pair's_order": {"agree": 1, "disagree": 0}}, "rev-vdW-DF2 against r²SCAN+rVV10": {"on_each_member's_sign": {"agree": 2, "disagree": 0}, "on_each_pair's_order": {"agree": 1, "disagree": 0}, "mean_difference": 0.275, "mean_absolute_difference_as_percent_of_the_mean_size": 16.0, "mean_absolute_difference_in_changes_between_members_as_percent_of_their_mean_size": 4.3}, "vdW-DF2 against r²SCAN+rVV10": {"on_each_member's_sign": {"agree": 2, "disagree": 0}, "on_each_pair's_order": {"agree": 1, "disagree": 0}, "mean_difference": 0.68, "mean_absolute_difference_as_percent_of_the_mean_size": 39.7, "mean_absolute_difference_in_changes_between_members_as_percent_of_their_mean_size": 17.1}}}]}